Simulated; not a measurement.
{"formula": "BaGdSi4N7", "space_group": "P6_3mc", "property": "Bader charges", "method": {"name": "r²SCAN, with Bader's analysis of the density", "program": "our DFT code", "known_error": "In our tests on over 100 crystals, our DFT code's and VASP's mean charges of an element differed by 0.01 e in the median, and by about 0.3 e at most, in perchlorates, where our DFT code's match a calculation with all the electrons."}, "notes": ["Sites are numbered by element in the order of the structure's list, and are given only where an element's atoms differ by 0.05 e or more.", "A Bader charge is not an oxidation state: in a salt it's usually smaller, and in an alloy it also counts how the atoms share the space.", "Our own script averages the atoms' charges, and gives any maximum of the density on a bond between two like atoms of a non-metal or metalloid to those atoms.", "The remaining notes are on the crystal's structure and ground state.", "The gap in r²SCAN is typically 20 to 30% too narrow, by our tests.", "r²SCAN can choose the wrong magnetic order, or give one to a crystal that really has none."], "caution": "The crystal's structure or ground state is in some doubt; see the notes after the results.", "structure": {"cell": {"a": 6.088, "c": 9.919}, "sites": [["Ba", "2b", "1/3", "2/3", 0], ["Gd", "2b", "1/3", "2/3", 0.373], ["Si", "2a", 0, 0, 0.452], ["Si", "6c", 0.1743, 0.8257, 0.6828], ["N", "2a", 0, 0, 0.2613], ["N", "6c", 0.1513, 0.8487, 0.5121], ["N", "6c", 0.4864, 0.5136, 0.7339]], "relaxed_in": "r²SCAN", "starting_structure": "a guess, made by putting other elements into another crystal's structure, and relaxing or resizing it with learned potentials"}, "values": {"mean_charges_e": {"Ba": 1.48, "Gd": 2.07, "Si": 3.13, "N": -2.29}, "charges_of_unlike_sites_e": {"Si1": 3.16, "Si2": 3.11, "N1": -2.34, "N2": -2.29, "N3": -2.28}, "mean_basin_volumes_Å3": {"Ba": 22.2, "Gd": 14.0, "Si": 3.5, "N": 15.6}}, "ground_state": {"method": "r²SCAN", "program": "our DFT code", "energy_above_hull_meV_per_atom": 10, "magnetic_order": "ferromagnetic", "kind_of_order_is_decided_in_this_method": false}, "notes_on_the_results": {"notes": ["The remaining notes are on the crystal's structure and ground state.", "The magnetic order is undecided, since the lowest states are too close to rank with confidence.", "The gap depends on the order: in r²SCAN and on the same k-points, another state, with opposed spins and no net moment, has a gap that is 0.07 eV wider."]}, "run_times": {"this_property": ["Our DFT code, r²SCAN single point with Bader charges (26 atoms, 144 k-points, spin-polarised): 33 s on 16 vCPUs (AMD EPYC)."]}}